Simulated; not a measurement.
{"formula": "Sc7IrBr12", "space_group": "R-3", "property": "Bader charges", "method": {"name": "r²SCAN+rVV10, with Bader's analysis of the density", "program": "our DFT code", "known_error": "In our tests on over 100 crystals, our DFT code's and VASP's mean charges of an element differed by 0.01 e in the median, and by about 0.3 e at most, in perchlorates, where our DFT code's match a calculation with all the electrons."}, "notes": ["Sites are numbered by element in the order of the structure's list, and are given only where an element's atoms differ by 0.05 e or more.", "A Bader charge is not an oxidation state: in a salt it's usually smaller, and in an alloy it also counts how the atoms share the space.", "Our own script averages the atoms' charges, and gives any maximum of the density on a bond between two like atoms of a non-metal or metalloid to those atoms.", "The values leave out spin–orbit coupling.", "The remaining notes are on the crystal's structure and ground state.", "With spin–orbit coupling a gap in r²SCAN+rVV10 is usually too narrow, so it needn't be nearer the real one than the gap without."], "caution": "The crystal's structure or ground state is in some doubt; see the notes after the results.", "values": {"mean_charges_e": {"Sc": 1.68, "Ir": -3.02, "Br": -0.73}, "charges_of_unlike_sites_e": {"Sc1": 1.84, "Sc2": 1.66}, "mean_basin_volumes_Å3": {"Sc": 11.4, "Ir": 34.6, "Br": 35.1}}, "structure": {"cell": {"a": 13.902, "c": 9.608}, "sites": [["Sc", "3a", 0, 0, 0], ["Sc", "18f", 0.0462, 0.1665, 0.353], ["Ir", "3b", 0, 0, 0.5], ["Br", "18f", 0.0198, 0.5873, 0.1585], ["Br", "18f", 0.0498, 0.1756, 0.8396]], "relaxed_in": "r²SCAN+rVV10", "starting_structure": "a guess, made by putting other elements into another crystal's structure, and relaxing or resizing it with learned potentials"}, "ground_state": {"method": "r²SCAN+rVV10", "program": "our DFT code", "energy_above_hull_meV_per_atom": 0, "magnetic_order": "none"}, "notes_on_the_results": {"notes": ["The remaining notes are on the crystal's structure and ground state.", "In r²SCAN+rVV10, a gap as narrow as this crystal's is often half the real one, or less.", "Spin–orbit coupling takes the ground state's density of states at the Fermi level from 0.00 to 0.51 per eV per atom."]}, "run_times": {"this_property": ["Our DFT code, r²SCAN+rVV10 single point with Bader charges (20 atoms, 180 k-points): 32 s on 16 vCPUs (Intel Xeon)."]}}